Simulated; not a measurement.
{"material": "P6₃/m Ba₄Ta₂O₉(10-12) on F-43m TbNiSb(100)", "family": "junctions of semiconductors and insulators", "design": {"substrate": "TbNiSb", "film": "Ba4Ta2O9", "fit": 1}, "method": "One abrupt interface between two stoichiometric slabs in vacuum, at 0 K, with the film strained to the substrate. Indices are on the axes of each space group's standard setting. Each crystal was relaxed beforehand in r²SCAN+rVV10 in VASP. The learned potential PET-MAD ranked its faces and endings, and with D3 chose the arrangement, and but for magnetic metals and some other magnets set the film's thinning and inner displacements and each slab's far face, which DFT holds as they are. r²SCAN+rVV10 in our DFT code (PAW, 480 eV, dipole correction) relaxed up to 6 Å on each side of the interface, and the same atoms of each slab alone, for up to three pairs of endings. The values are those of the pair with the highest work of separation less the cost of its two cuts, which is the potential's less what the bare slabs gain in DFT. Band edges are those of the unstrained bulk crystals in HSE06, plus any spin–orbit shift from r²SCAN in VASP, lined up by the atoms' potentials in each slab's middle, and followed to the interface along any field there.", "check_against_measurements": {"summary": "The valence offsets were compared with published measurements on 103 pairs, whatever face was measured, and the conduction offsets on 40, many of them derived from measured gaps. They were 0.91 and 0.93 eV off (root mean square). Half of the valence offsets were within 0.38 eV, but 19 missed by over 1 eV, and the worst by 3.9 eV. Sorted afterwards, those with a face that is said to be made neutral by a partly filled plane, or with a warning of a field, did no better than predicting no change, and those with a gap of over 6 eV were about 1.2 eV off. The work and the dipole are unchecked. About a fifth of the library was added after this comparison: most of its magnets, ordered alloys and semimetals, every crystal of over 24 atoms, and those with Pr, Nd or a noble gas.", "properties": {"valence offset": {"bar": "missed, with a mean error in a change of 0.92 eV, against a bar of 0.35 and 1.76 for predicting no change", "least_change_taken_as_resolved": "0.95 eV"}, "conduction offset": {"bar": "missed, with a mean error in a change of 0.70 eV, against a bar of 0.35 and 1.42 for predicting no change", "least_change_taken_as_resolved": "0.95 eV"}}}, "known_limit": "Where our DFT code holds a lanthanide's 4f shell in the core, it uses pslibrary's PAW files with an added f projector. That projector was set by agreement with VASP, so a repeat in VASP isn't wholly independent.", "warnings": ["The 4f electrons of Tb are held in the core, as for a trivalent atom, by pslibrary's PAW files with an added f projector that was set by agreement with VASP.", "Only those faces of Ba₄Ta₂O₉ that have small cells were tried, so it may have one of lower energy.", "Nothing tests how far the two crystals would react in time, or whether this interface could be grown. Other faces, endings or oxygen contents can give very different values."], "caution": "Some of these results are doubtful; see the notes after them.", "substrate": {"formula": "TbNiSb", "space_group": "F-43m", "lattice_lengths_A": [6.316, 6.316, 6.316], "face": "(100)", "cells_in_the_ending": 2, "outer_planes_before_relaxing": "Ni, Tb₂Sb₂ at 1.6 Å", "on_the_relaxed_bare_face": "each element's outermost atom lies at a depth of 0.0 Å for Ni, 1.1 Å for Sb and 1.1 Å for Tb", "hse06_gap_eV": 0.45, "r2scan_rvv10_gap_without_spin_orbit_coupling_eV": 0.43, "spin_orbit_coupling_included": true, "bare_ionisation_energy_eV": 3.87, "bare_electron_affinity_eV": 3.43}, "film": {"formula": "Ba4Ta2O9", "space_group": "P6_3/m", "lattice_lengths_A": [6.069, 6.069, 16.417], "face": "(10-12)", "cells_in_the_ending": 1, "outer_planes_before_relaxing": "O, BaO at 0.7 Å, BaO₂ at 1.1 Å, Ta at 1.4 Å (the cut goes through a plane of Ba₃O₃, and leaves it partly filled, with BaO)", "on_the_relaxed_bare_face": "each element's outermost atom lies at a depth of 0.0 Å for O, 0.2 Å for Ba and 1.0 Å for Ta", "note": "The lattice lengths are the unstrained crystal's, and the bare levels the strained film's.", "hse06_gap_eV": 5.6, "r2scan_rvv10_gap_without_spin_orbit_coupling_eV": 4.56, "spin_orbit_coupling_included": true, "bare_ionisation_energy_eV": 5.55, "bare_electron_affinity_eV": -0.05}, "fit": "1 cell of Ba₄Ta₂O₉(10-12) on 6 of TbNiSb(100), with [1-210] along [001], in 119.7 Å² and 276 atoms; the film is strained by +4.1% and −2.8% in the plane and −0.7% along its normal", "values": {"valence_offset_eV": -3.47, "conduction_offset_eV": 1.69, "work_of_separation_J_per_m2": 1.05, "shortest_distance_across_A": 1.85, "interface_dipole_eV": -1.79, "alignment": "straddling (type I), with the lower conduction edge in TbNiSb and the higher valence edge in TbNiSb"}, "standard_errors": {}, "definitions": {"valence_offset_eV": "The film's valence edge less the substrate's.", "conduction_offset_eV": "The film's conduction edge less the substrate's.", "work_of_separation_J_per_m2": "The energy to part the interface into two relaxed slabs, with the film still strained.", "shortest_distance_across_A": "The shortest distance between an atom of the substrate and one of the film.", "interface_dipole_eV": "How far joining raises the film's levels against the substrate's, from where a common vacuum level puts them."}, "search": ["the learned potential PET-MAD, with D3's dispersion, relaxed 32 placings, and has a work of separation of 1.04 J/m² for this one", "TbNiSb(100) is made neutral by a partly filled outer plane, and ends, before relaxing and in 2 cells of its face, in Ni, Tb₂Sb₂ at 1.6 Å", "Ba₄Ta₂O₉ ends, before relaxing and in one cell of its face, in O, BaO at 0.7 Å, BaO₂ at 1.1 Å, Ta at 1.4 Å (the cut goes through a plane of Ba₃O₃, and leaves it partly filled, with BaO)", "the potential has no spin, and was given Y in place of Tb"], "other_endings": [], "bonding": "shortest distance across 1.85 Å (O–Ni, the film's atom first); contacts within 1.17 times their covalent radii and 0.7 Å of both atoms' shortest: O–Ni 1.7 per nm² at 1.85–2.05 Å, O–Tb 2.5 per nm² at 2.21–2.46 Å, Ba–Ni 0.8 per nm² at 3.12 Å, Ba–Sb 3.3 per nm² at 3.54–3.91 Å, Ba–Tb 2.5 per nm² at 3.67–4.60 Å", "structure": {"cell_A": [[4.466, 4.466, 0.0], [-13.398, 13.398, 0.0], [0.0, 0.0, 57.6]], "symbols": "Ni Tb Sb Tb Sb Ni Ni Tb Sb Tb Sb Ni Ni Tb Sb Tb Sb Ni Ni Tb Sb Tb Sb Ni Ni Tb Sb Tb Sb Ni Ni Tb Sb Tb Sb Ni Ni Tb Sb Tb Sb Ni Ni Tb Sb Tb Sb Ni Ni Tb Sb Tb Sb Ni Ni Tb Sb Tb Sb Ni Ni Tb Sb Tb Sb Ni Ni Tb Sb Tb Sb Ni Ni Tb Sb Tb Sb Ni Ni Tb Sb Tb Sb Ni Ni Tb Sb Tb Sb Ni Ni Tb Sb Tb Sb Ni Ni Tb Sb Tb Sb Ni Ni Tb Sb Tb Sb Ni Ni Tb Sb Tb Sb Ni Ni Tb Sb Tb Sb Ni Ni Tb Sb Tb Sb Ni O O Ba O O Ba Ta O O O Ba O O Ta Ba Ba Ta O O Ba O O O O Ta Ba O O O Ba Ba O O O Ba Ta O O O O Ba O O Ta Ba Ba Ta O O Ba O O O O Ta Ba O O O Ba Ba O O O Ba Ta O O O O Ba O O Ta Ba Ba Ta O O Ba O O O O Ta Ba O O O Ba Ba O O O Ba Ta O O O O Ba O O Ta Ba Ba Ta O O Ba O O O O Ta Ba O O O Ba Ba O O O Ba Ta O O O O Ba O O Ta Ba Ba Ta O O Ba O O O Ta Ba O O Ba O O", "substrate_atoms": 126, "positions_from_the_learned_potential_A": [[-2.23, 4.47, 6.64], [4.38, 4.47, 7.82], [-2.24, 2.24, 7.77], [0.08, 4.47, 7.82], [-11.17, 15.62, 7.77], [0.0, 6.7, 9.39], [-0.0, 2.24, 9.39], [-2.23, 6.69, 10.95], [0.01, 4.47, 10.95], [-2.24, 2.24, 10.95], [4.46, 4.47, 10.95], [-2.23, 4.47, 12.52], [2.23, 4.47, 12.52], [-0.0, 0.0, 14.1], [2.23, 6.7, 14.1], [-0.0, 4.47, 14.1], [-2.23, 6.7, 14.1], [0.0, 6.7, 15.68], [-0.0, 2.23, 15.68], [2.23, 2.23, 17.25], [-0.0, 4.47, 17.25], [-2.23, 2.23, 17.25], [0.0, 0.0, 17.25], [-2.23, 4.47, 18.83], [2.23, 4.47, 18.83], [-0.0, 0.0, 20.41], [-2.23, 2.23, 20.41], [-0.0, 4.47, 20.41], [2.23, 2.23, 20.41], [0.0, 6.7, 21.99], [0.0, 2.23, 21.99], [2.23, 2.24, 23.57], [-0.0, 4.45, 23.63], [2.23, 6.68, 23.6], [4.46, 4.46, 23.55], [-2.2, 4.44, 25.18], [2.15, 4.45, 25.22], [-8.87, 17.77, 26.62], [2.24, 6.59, 26.83], [-0.09, 4.48, 27.0], [2.2, 2.22, 26.76], [0.01, 2.14, 28.14], [-6.7, 8.94, 6.64], [-0.09, 8.94, 7.82], [-6.7, 6.71, 7.77], [-4.38, 8.94, 7.82], [-2.24, 6.69, 7.77], [-4.47, 11.17, 9.39], [-4.47, 6.7, 9.39], [-6.7, 11.16, 10.95], [-4.46, 8.93, 10.95], [-6.7, 6.71, 10.95], [-0.01, 8.93, 10.95], [-6.7, 8.93, 12.52], [-2.23, 8.93, 12.52], [-4.47, 4.47, 14.1], [-2.23, 11.16, 14.1], [-4.47, 8.93, 14.1], [-6.7, 11.16, 14.1], [-4.47, 11.16, 15.68], [-4.47, 6.7, 15.68], [-2.23, 6.7, 17.25], [-4.47, 8.93, 17.25], [-2.23, 11.16, 17.25], [-4.47, 4.47, 17.25], [-6.7, 8.93, 18.83], [-2.23, 8.93, 18.83], [-4.47, 4.47, 20.41], [-2.23, 11.16, 20.41], [-4.47, 8.93, 20.41], [-2.23, 6.7, 20.41], [-4.47, 11.16, 21.99], [-4.47, 6.7, 21.99], [-2.24, 6.65, 23.56], [-4.47, 8.92, 23.55], [-2.25, 11.15, 23.5], [-0.01, 8.9, 23.54], [-6.73, 8.93, 25.08], [-2.24, 8.88, 25.07], [0.04, 8.84, 26.63], [-2.2, 11.06, 26.53], [-4.63, 9.05, 26.74], [-2.28, 6.73, 26.76], [-4.43, 6.65, 27.94], [-11.16, 13.4, 6.64], [-4.55, 13.4, 7.82], [-11.17, 11.17, 7.77], [-8.85, 13.4, 7.82], [-6.7, 11.16, 7.77], [-8.93, 15.63, 9.39], [-8.93, 11.17, 9.39], [-11.16, 15.62, 10.95], [-8.93, 13.4, 10.95], [-11.17, 11.17, 10.95], [-4.48, 13.4, 10.95], [-11.16, 13.4, 12.52], [-6.7, 13.4, 12.52], [-8.93, 8.93, 14.1], [-6.7, 15.63, 14.1], [-8.93, 13.4, 14.1], [-11.16, 15.63, 14.1], [-8.93, 15.63, 15.68], [-8.93, 11.16, 15.68], [-6.7, 11.16, 17.25], [-8.93, 13.4, 17.25], [-6.7, 15.63, 17.25], [-8.93, 8.93, 17.25], [-11.16, 13.4, 18.83], [-6.7, 13.4, 18.83], [-8.93, 8.93, 20.41], [-6.7, 15.63, 20.41], [-8.93, 13.4, 20.41], [-6.7, 11.16, 20.41], [-8.93, 15.63, 21.99], [-8.93, 11.16, 21.99], [-6.7, 11.19, 23.54], [-8.91, 13.44, 23.55], [-11.14, 11.2, 23.57], [-8.94, 8.94, 23.58], [-11.12, 13.42, 25.12], [-6.67, 13.46, 25.12], [-4.37, 13.26, 26.87], [-11.08, 11.17, 26.82], [-8.9, 13.55, 26.7], [-6.73, 11.3, 26.64], [-8.86, 11.3, 27.92], [-5.61, 9.8, 50.96], [-3.58, 12.3, 50.77], [-6.18, 12.35, 50.84], [-8.26, 10.72, 50.43], [-0.09, 0.68, 50.25], [1.93, 4.54, 50.03], [-7.05, 9.18, 49.96], [-6.05, 8.0, 48.77], [-8.04, 13.09, 49.01], [-6.41, 10.87, 48.56], [-3.85, 10.54, 48.93], [-11.22, 15.56, 48.84], [-0.13, 3.57, 48.93], [0.34, 1.56, 48.67], [-8.54, 15.59, 48.95], [-4.11, 6.51, 48.7], [-8.6, 11.31, 48.51], [-8.51, 9.23, 48.29], [-10.48, 11.33, 48.29], [-0.05, 7.33, 47.62], [2.68, 6.13, 48.21], [-12.94, 13.34, 47.67], [-2.7, 4.5, 48.16], [-1.45, 9.68, 47.42], [-1.23, 3.64, 47.22], [-6.25, 13.25, 46.85], [-8.26, 11.61, 46.65], [0.28, 2.42, 46.58], [-3.18, 7.63, 46.69], [2.6, 3.99, 46.38], [-6.54, 8.94, 46.45], [-0.38, 5.14, 46.45], [-4.08, 10.41, 46.29], [-8.88, 15.03, 46.24], [-10.89, 13.22, 46.23], [-2.51, 9.23, 45.86], [-2.38, 3.07, 45.77], [-1.05, 8.49, 44.87], [-4.3, 12.79, 44.8], [-2.13, 10.98, 44.64], [-3.82, 6.05, 44.63], [-11.18, 11.27, 44.47], [-8.98, 17.34, 44.44], [-8.55, 15.25, 44.38], [-8.62, 10.89, 44.3], [0.31, 6.42, 44.3], [-4.22, 10.99, 44.22], [-3.79, 8.9, 44.17], [-6.06, 10.5, 44.12], [-0.03, 2.33, 43.97], [-10.65, 15.27, 43.96], [-8.48, 13.45, 43.79], [1.67, 4.35, 43.73], [-1.83, 5.8, 42.91], [3.11, 3.62, 42.76], [-6.11, 8.37, 42.53], [-3.76, 11.21, 42.4], [-8.62, 15.81, 42.29], [0.86, 8.0, 42.26], [-11.01, 13.23, 42.08], [-2.05, 8.83, 42.12], [-0.53, 0.67, 41.95], [-4.44, 6.26, 41.92], [-9.29, 10.84, 41.8], [-6.96, 13.7, 41.67], [-2.77, 5.03, 41.45], [2.17, 2.86, 41.3], [-1.33, 4.31, 40.47], [-4.58, 8.61, 40.41], [-2.41, 6.8, 40.25], [0.36, 6.33, 40.23], [-7.0, 11.55, 40.08], [-9.26, 13.16, 40.04], [-8.84, 11.07, 39.98], [-4.44, 11.18, 39.9], [0.03, 2.24, 39.9], [-4.51, 6.81, 39.83], [-4.08, 4.72, 39.77], [-1.88, 10.78, 39.73], [-9.24, 16.01, 39.57], [-10.93, 11.09, 39.57], [-8.77, 9.27, 39.4], [-12.01, 13.57, 39.34], [2.35, 6.09, 38.51], [-10.57, 12.84, 38.36], [-1.93, 8.65, 38.14], [-4.05, 7.03, 38.01], [-8.9, 11.62, 37.89], [0.57, 3.82, 37.86], [-6.83, 13.51, 37.69], [-2.34, 4.65, 37.72], [-9.75, 14.35, 37.56], [-0.26, 6.55, 37.53], [-5.11, 11.12, 37.41], [-7.24, 9.52, 37.27], [1.41, 5.32, 37.05], [-11.51, 12.07, 36.9], [2.85, 4.59, 36.08], [-0.4, 8.9, 36.01], [1.77, 7.08, 35.85], [0.07, 2.15, 35.84], [-7.29, 7.37, 35.68], [-5.08, 13.45, 35.65], [-4.65, 11.35, 35.59], [-4.72, 6.99, 35.51], [-9.19, 15.92, 35.51], [-0.33, 7.1, 35.43], [0.11, 5.0, 35.38], [-2.16, 6.6, 35.34], [-9.53, 11.83, 35.18], [-6.75, 11.37, 35.17], [-4.59, 9.55, 35.0], [-7.83, 13.85, 34.94], [-11.2, 14.97, 34.11], [-6.38, 13.11, 33.95], [-2.24, 4.49, 33.66], [-0.0, 7.35, 33.58], [-4.81, 11.95, 33.49], [-8.64, 17.31, 33.27], [-6.93, 9.03, 33.44], [1.93, 4.91, 33.41], [-10.21, 10.23, 33.07], [-0.38, 2.18, 33.08], [-5.47, 6.67, 33.21], [-2.5, 9.02, 33.36], [-12.13, 14.33, 32.57], [-7.45, 12.62, 32.41], [-10.63, 13.41, 31.82], [-0.36, 4.61, 31.92], [1.76, 2.79, 31.57], [-8.71, 15.03, 32.17], [-2.89, 6.71, 31.74], [-4.86, 8.72, 31.42], [-4.74, 6.68, 31.48], [-0.3, 6.8, 30.77], [-9.33, 11.41, 30.93], [-0.37, 2.9, 31.06], [0.16, 0.96, 30.79], [-2.19, 2.39, 30.97], [-5.29, 11.74, 30.85], [-7.17, 7.17, 31.12], [-0.76, 9.29, 31.26], [-7.17, 10.01, 31.01], [-6.55, 8.61, 29.92], [2.61, 4.31, 29.76], [0.01, 3.8, 29.31], [-5.25, 6.95, 29.56], [-2.76, 9.37, 29.66], [-5.28, 9.57, 28.82], [-8.21, 8.59, 28.95]], "relaxed_positions_A": [[-2.23, 4.47, 6.64], [4.38, 4.47, 7.82], [-2.24, 2.24, 7.77], [0.08, 4.47, 7.82], [-11.17, 15.62, 7.77], [0.0, 6.7, 9.39], [-0.0, 2.24, 9.39], [-2.23, 6.69, 10.95], [0.01, 4.47, 10.95], [-2.24, 2.24, 10.95], [4.46, 4.47, 10.95], [-2.23, 4.47, 12.52], [2.23, 4.47, 12.52], [0.0, 0.0, 14.1], [2.23, 6.7, 14.1], [0.0, 4.47, 14.1], [-2.23, 6.7, 14.1], [0.0, 6.7, 15.68], [0.0, 2.23, 15.68], [2.23, 2.23, 17.25], [0.0, 4.47, 17.25], [-2.23, 2.23, 17.25], [0.0, 0.0, 17.25], [-2.23, 4.47, 18.83], [2.23, 4.47, 18.83], [0.0, 0.0, 20.41], [-2.23, 2.23, 20.41], [0.0, 4.47, 20.41], [2.23, 2.23, 20.41], [0.0, 6.7, 21.99], [0.0, 2.23, 21.99], [2.23, 2.25, 23.57], [0.0, 4.46, 23.64], [2.24, 6.68, 23.61], [4.47, 4.46, 23.55], [-2.2, 4.43, 25.17], [2.2, 4.46, 25.21], [-8.86, 17.76, 26.62], [2.27, 6.59, 26.84], [-0.09, 4.49, 26.99], [2.2, 2.23, 26.76], [0.05, 2.16, 28.11], [-6.7, 8.94, 6.64], [-0.09, 8.94, 7.82], [-6.7, 6.71, 7.77], [-4.38, 8.94, 7.82], [-2.24, 6.69, 7.77], [-4.47, 11.17, 9.39], [-4.47, 6.7, 9.39], [-6.7, 11.16, 10.95], [-4.46, 8.93, 10.95], [-6.7, 6.71, 10.95], [-0.01, 8.93, 10.95], [-6.7, 8.93, 12.52], [-2.23, 8.93, 12.52], [-4.47, 4.47, 14.1], [-2.23, 11.16, 14.1], [-4.47, 8.93, 14.1], [-6.7, 11.16, 14.1], [-4.47, 11.16, 15.68], [-4.47, 6.7, 15.68], [-2.23, 6.7, 17.25], [-4.47, 8.93, 17.25], [-2.23, 11.16, 17.25], [-4.47, 4.47, 17.25], [-6.7, 8.93, 18.83], [-2.23, 8.93, 18.83], [-4.47, 4.47, 20.41], [-2.23, 11.16, 20.41], [-4.47, 8.93, 20.41], [-2.23, 6.7, 20.41], [-4.47, 11.16, 21.99], [-4.47, 6.7, 21.99], [-2.24, 6.65, 23.57], [-4.46, 8.92, 23.56], [-2.24, 11.16, 23.51], [-0.01, 8.9, 23.56], [-6.72, 8.93, 25.07], [-2.22, 8.88, 25.08], [0.06, 8.85, 26.67], [-2.2, 11.07, 26.53], [-4.63, 9.05, 26.74], [-2.27, 6.75, 26.77], [-4.44, 6.64, 27.96], [-11.16, 13.4, 6.64], [-4.55, 13.4, 7.82], [-11.17, 11.17, 7.77], [-8.85, 13.4, 7.82], [-6.7, 11.16, 7.77], [-8.93, 15.63, 9.39], [-8.93, 11.17, 9.39], [-11.16, 15.62, 10.95], [-8.93, 13.4, 10.95], [-11.17, 11.17, 10.95], [-4.48, 13.4, 10.95], [-11.16, 13.4, 12.52], [-6.7, 13.4, 12.52], [-8.93, 8.93, 14.1], [-6.7, 15.63, 14.1], [-8.93, 13.4, 14.1], [-11.16, 15.63, 14.1], [-8.93, 15.63, 15.68], [-8.93, 11.16, 15.68], [-6.7, 11.16, 17.25], [-8.93, 13.4, 17.25], [-6.7, 15.63, 17.25], [-8.93, 8.93, 17.25], [-11.16, 13.4, 18.83], [-6.7, 13.4, 18.83], [-8.93, 8.93, 20.41], [-6.7, 15.63, 20.41], [-8.93, 13.4, 20.41], [-6.7, 11.16, 20.41], [-8.93, 15.63, 21.99], [-8.93, 11.16, 21.99], [-6.7, 11.18, 23.54], [-8.91, 13.43, 23.56], [-11.14, 11.19, 23.56], [-8.93, 8.94, 23.59], [-11.14, 13.42, 25.1], [-6.69, 13.45, 25.11], [-4.37, 13.25, 26.87], [-11.08, 11.18, 26.79], [-8.9, 13.57, 26.71], [-6.74, 11.29, 26.62], [-8.86, 11.31, 27.86], [-5.63, 9.82, 50.95], [-3.6, 12.31, 50.76], [-6.21, 12.37, 50.83], [-8.29, 10.73, 50.42], [-0.11, 0.69, 50.24], [1.9, 4.56, 50.02], [-7.07, 9.2, 49.94], [-6.07, 8.01, 48.76], [-8.06, 13.1, 49.0], [-6.43, 10.89, 48.55], [-3.88, 10.55, 48.92], [-11.24, 15.57, 48.83], [-0.15, 3.59, 48.92], [0.32, 1.57, 48.66], [-8.56, 15.61, 48.94], [-4.14, 6.52, 48.69], [-8.63, 11.32, 48.5], [-8.54, 9.24, 48.28], [-10.51, 11.35, 48.28], [-0.08, 7.34, 47.61], [2.65, 6.14, 48.2], [-12.96, 13.35, 47.66], [-2.73, 4.51, 48.15], [-1.47, 9.69, 47.41], [-1.26, 3.65, 47.21], [-6.27, 13.27, 46.83], [-8.28, 11.62, 46.64], [0.26, 2.44, 46.57], [-3.2, 7.65, 46.68], [2.58, 4.0, 46.37], [-6.57, 8.96, 46.44], [-0.4, 5.16, 46.44], [-4.1, 10.42, 46.28], [-8.9, 15.04, 46.23], [-10.92, 13.24, 46.22], [-2.53, 9.25, 45.85], [-2.4, 3.09, 45.76], [-1.08, 8.5, 44.86], [-4.32, 12.8, 44.79], [-2.15, 10.99, 44.63], [-3.85, 6.06, 44.62], [-11.21, 11.28, 44.46], [-9.01, 17.36, 44.43], [-8.58, 15.26, 44.37], [-8.64, 10.9, 44.29], [0.28, 6.43, 44.29], [-4.25, 11.0, 44.21], [-3.82, 8.91, 44.16], [-6.08, 10.51, 44.11], [-0.05, 2.34, 43.96], [-10.67, 15.28, 43.95], [-8.51, 13.46, 43.78], [1.64, 4.36, 43.72], [-1.86, 5.81, 42.9], [3.08, 3.64, 42.75], [-6.14, 8.38, 42.52], [-3.79, 11.23, 42.39], [-8.64, 15.82, 42.28], [0.83, 8.01, 42.25], [-11.04, 13.24, 42.07], [-2.08, 8.84, 42.11], [-0.56, 0.68, 41.94], [-4.47, 6.28, 41.91], [-9.32, 10.85, 41.79], [-6.98, 13.71, 41.66], [-2.8, 5.05, 41.44], [2.14, 2.87, 41.29], [-1.36, 4.32, 40.46], [-4.61, 8.62, 40.4], [-2.44, 6.81, 40.24], [0.33, 6.35, 40.22], [-7.03, 11.57, 40.07], [-9.29, 13.17, 40.03], [-8.86, 11.08, 39.97], [-4.46, 11.19, 39.89], [0.0, 2.25, 39.89], [-4.53, 6.82, 39.82], [-4.1, 4.73, 39.76], [-1.9, 10.8, 39.72], [-9.27, 16.03, 39.56], [-10.96, 11.1, 39.56], [-8.79, 9.28, 39.39], [-12.04, 13.58, 39.33], [2.32, 6.1, 38.5], [-10.6, 12.85, 38.35], [-1.95, 8.66, 38.13], [-4.07, 7.04, 38.0], [-8.93, 11.64, 37.88], [0.55, 3.83, 37.85], [-6.86, 13.53, 37.68], [-2.36, 4.66, 37.71], [-9.78, 14.36, 37.55], [-0.29, 6.56, 37.52], [-5.14, 11.14, 37.4], [-7.27, 9.53, 37.26], [1.38, 5.33, 37.04], [-11.54, 12.09, 36.89], [2.82, 4.6, 36.07], [-0.43, 8.91, 36.0], [1.74, 7.09, 35.84], [0.05, 2.16, 35.83], [-7.31, 7.38, 35.67], [-5.11, 13.46, 35.64], [-4.68, 11.36, 35.58], [-4.75, 7.01, 35.5], [-9.22, 15.94, 35.5], [-0.35, 7.11, 35.42], [0.08, 5.02, 35.37], [-2.19, 6.62, 35.33], [-9.55, 11.85, 35.17], [-6.78, 11.38, 35.16], [-4.61, 9.57, 34.99], [-7.86, 13.87, 34.93], [-11.26, 14.96, 34.18], [-6.4, 13.13, 33.93], [-2.27, 4.51, 33.62], [-0.02, 7.35, 33.58], [-4.83, 11.95, 33.5], [-8.66, 17.3, 33.27], [-6.95, 9.03, 33.44], [1.92, 4.92, 33.4], [-10.18, 10.25, 33.1], [-0.39, 2.18, 33.12], [-5.46, 6.65, 33.22], [-2.54, 9.04, 33.29], [-12.14, 14.34, 32.61], [-7.44, 12.68, 32.37], [-10.62, 13.42, 31.89], [-0.35, 4.6, 31.95], [1.76, 2.78, 31.61], [-8.73, 15.07, 32.05], [-2.89, 6.67, 31.78], [-4.83, 8.71, 31.45], [-4.74, 6.67, 31.48], [-0.32, 6.78, 30.76], [-9.32, 11.42, 30.95], [-0.38, 2.89, 31.09], [0.14, 0.96, 30.81], [-2.2, 2.4, 31.02], [-5.29, 11.74, 30.85], [-7.17, 7.17, 31.17], [-0.78, 9.28, 31.25], [-7.18, 10.02, 31.04], [-6.56, 8.61, 29.95], [2.6, 4.3, 29.73], [0.0, 3.79, 29.35], [-5.29, 6.94, 29.58], [-2.75, 9.39, 29.61], [-5.28, 9.55, 28.84], [-8.2, 8.57, 28.97]], "largest_force_eV_per_A": 0.03}, "notes_on_the_results": {"warnings": ["Alone, the slab of TbNiSb has states deep in its gap, as a face that isn't fully reconstructed does. Its bare levels, the dipole and the work may therefore be far from a real surface's, and so may the line-up where the crystals hardly bond.", "The slab of Ba₄Ta₂O₉ carries a field, by which its levels are put 0.24 eV lower at the interface than in its middle. The values are less sure for that.", "Ba₄Ta₂O₉'s bare levels, and so the dipole, are those of its partly filled plane, and may be far from a real surface's. So may the line-up, where the crystals hardly bond.", "The joined cell has next to no gap in r²SCAN, so the offsets depend on how the states there are filled.", "Alone, the slab of Ba₄Ta₂O₉ has rearranged, moving an atom of Ba by 1.2 Å, much as in the joined cell. Its bare levels are that slab's, and the work is measured against it.", "In the joined cell, through much of the slab of Ba₄Ta₂O₉, some distances between neighbours have changed by about 0.6 Å beyond any strain, so it may no longer have the structure that is named."]}, "run_times": ["structure search with the learned potential PET-MAD and D3 (276 atoms): 754 s on 16 vCPUs (Intel Xeon).", "r²SCAN+rVV10 potentials and edges of a bulk crystal in our DFT code, 2 runs (3 to 30 atoms): 6 to 9 s each on 16 vCPUs (AMD EPYC).", "HSE06 band edges of a bulk crystal in our DFT code (3 atoms): 18 s on 16 vCPUs (AMD EPYC).", "HSE06 band edges of a bulk crystal in our DFT code (30 atoms): 21 s on 60 vCPUs (AMD EPYC).", "r²SCAN+rVV10 relaxation of a slab in our DFT code (276 atoms): 2,782 s on 60 vCPUs (Intel Xeon).", "r²SCAN+rVV10 single point of a slab in our DFT code (276 atoms): 953 s on 60 vCPUs (Intel Xeon).", "r²SCAN+rVV10 relaxation of a slab in our DFT code, 2 runs (126 to 150 atoms): 555 to 844 s each on 16 vCPUs (Intel Xeon).", "r²SCAN+rVV10 single point of a slab in our DFT code, 2 runs (126 to 150 atoms): 253 to 468 s each on 16 vCPUs (Intel Xeon)."]}